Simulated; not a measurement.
{"series": "Clusters of 2 atoms on Ag(111)", "what_changes": "the metal", "about": "These values are gathered from the members' own records, and the series may have further members that aren't given here. A pair of members is compared in the methods that have both. The methods disagree on it if two put it in opposite orders, each by more than any stated margin, and it's otherwise too close to tell if one is within that margin. Signs are counted likewise. A percentage is null where the mean size is within the margin. Agreement between methods doesn't show that they're right.", "quantities": [{"quantity": "binding per atom, against lone adatoms, in eV", "methods_and_checks": ["Slab DFT in our DFT code, on the lowest flat and heaped clusters that a search with learned potentials and DFT found. Each semilocal method relaxed those, and any hybrid's or VASP's values are single points. A positive binding is a gain. One that breaks or much stretches a bond of the slab counts as reacted, and is used only where no other was found, or where most clusters react. A cluster is heaped if an atom sits on top of others, or stands over 1.2 Å above one and clearly further from the slab, so an upright one counts. Any other is called flat, and can be tilted, puckered or even three-dimensional. Either may be a saddle. This method missed our own marks against measurements. In r²SCAN+rVV10, dimers' binding on metals had a median error of 47% (0.09 eV; always guessing the measured median gives 34%), too strong in 6 of 14, with the right sign in 10 of 11 changes over 0.1 eV. Lone atoms' binding, nearly all on metals, had a median error of 26% (0.53 eV; always guessing the measured median gives 15%), too strong in 21 of 26, with the right sign in 48 of 62 changes over 0.1 eV. Whether the flat cluster of six is the lower gave the observed wetting in 50 of 59 pairs, and wrongly said 'wets' in 9 and 'does not wet' in 0, while guessing that metals alone are wetted gets 50. No nitride, silica or passivated face was among these. The search can miss a form's lowest cluster, and the slab, its mesh or a sheet's cell can be too small. A search of twice the effort from another seed, on 25 random pairs whose surface mostly stays intact, ended over 0.1 eV lower for 8 of 129 structures and as much higher for 1 (by at most 1.2 eV, or 11% of that one's binding against free atoms). It found 6 forms that the first hadn't, and missed 3. With a denser mesh (and a metal one layer thicker) or a wider sheet, the binding per atom of 12 clusters of four against free atoms moved by at most 0.09 eV (2%). Heaped less flat moved by at most 0.11 eV (10% of its mean size), but for one case whose new search missed the lowest heap, by 2.0 eV."], "members": [{"member": "Ag", "r²SCAN+rVV10": 0.07, "RPBE": 0.03, "PBEsol": 0.08}, {"member": "Al", "r²SCAN+rVV10": 0.33, "RPBE": 0.32, "PBEsol": 0.25}, {"member": "Au", "r²SCAN+rVV10": 0.07, "RPBE": 0.01, "PBEsol": 0.08}, {"member": "Bi", "r²SCAN+rVV10": 0.22, "RPBE": 0.22, "PBEsol": 0.22}, {"member": "Co", "r²SCAN+rVV10": 0.22, "RPBE": 0.35}, {"member": "Cu", "r²SCAN+rVV10": 0.13, "RPBE": 0.1, "PBEsol": 0.14}, {"member": "Fe", "r²SCAN+rVV10": 0.23, "RPBE": 0.43}, {"member": "In", "r²SCAN+rVV10": 0.12, "RPBE": 0.06, "PBEsol": 0.1}, {"member": "Ir", "r²SCAN+rVV10": 1.04, "RPBE": 1.02, "PBEsol": 1.09}, {"member": "Mg", "r²SCAN+rVV10": 0.04, "RPBE": 0.07, "PBEsol": -0.03}, {"member": "Mn", "r²SCAN+rVV10": 0.13, "RPBE": 0.17, "PBEsol": 0.12}, {"member": "Mo", "r²SCAN+rVV10": 1.07, "RPBE": 1.44, "PBEsol": 1.87}, {"member": "Nb", "note": "Its own record lists doubts.", "r²SCAN+rVV10": 1.43, "RPBE": 1.6, "PBEsol": 1.85}, {"member": "Ni", "r²SCAN+rVV10": 0.27, "RPBE": 0.34}, {"member": "Pd", "note": "Its own record lists doubts.", "r²SCAN+rVV10": 0.21, "RPBE": 0.16, "PBEsol": 0.23}, {"member": "Pt", "note": "Its own record lists doubts.", "r²SCAN+rVV10": 0.36, "RPBE": 0.27, "PBEsol": 0.36}, {"member": "Re", "r²SCAN+rVV10": 1.34, "RPBE": 1.49, "PBEsol": 1.85}, {"member": "Rh", "r²SCAN+rVV10": 0.68, "RPBE": 0.65, "PBEsol": 0.72}, {"member": "Ru", "r²SCAN+rVV10": 0.86, "RPBE": 1.03, "PBEsol": 1.24}, {"member": "Sb", "r²SCAN+rVV10": 0.24, "RPBE": 0.24, "PBEsol": 0.24}, {"member": "Sn", "note": "Its own record lists doubts.", "r²SCAN+rVV10": 0.38, "RPBE": 0.35, "PBEsol": 0.34}, {"member": "Ti", "r²SCAN+rVV10": 0.34, "RPBE": 0.62, "PBEsol": 0.74}, {"member": "W", "r²SCAN+rVV10": 1.58, "RPBE": 1.75, "PBEsol": 2.12}, {"member": "Zn", "r²SCAN+rVV10": 0.07, "RPBE": 0.04, "PBEsol": 0.02}], "agreement": {"margin": 0.04, "RPBE against r²SCAN+rVV10": {"on_each_member's_sign": {"agree": 20, "disagree": 0, "too_close_to_tell": 4}, "on_each_pair's_order": {"agree": 230, "disagree": 5, "too_close_to_tell": 41}, "mean_difference": 0.0554, "mean_absolute_difference_as_percent_of_the_mean_size": 19.5, "mean_absolute_difference_in_changes_between_members_as_percent_of_their_mean_size": 26.6}, "PBEsol against r²SCAN+rVV10": {"on_each_member's_sign": {"agree": 19, "disagree": 0, "too_close_to_tell": 2}, "on_each_pair's_order": {"agree": 180, "disagree": 1, "too_close_to_tell": 29}, "mean_difference": 0.139, "mean_absolute_difference_as_percent_of_the_mean_size": 32.3, "mean_absolute_difference_in_changes_between_members_as_percent_of_their_mean_size": 47.0}}}, {"quantity": "energy per atom over the bulk metal, in eV", "methods_and_checks": ["Slab DFT in our DFT code, on the lowest flat and heaped clusters that a search with learned potentials and DFT found. Each semilocal method relaxed those, and any hybrid's or VASP's values are single points. A positive binding is a gain. One that breaks or much stretches a bond of the slab counts as reacted, and is used only where no other was found, or where most clusters react. A cluster is heaped if an atom sits on top of others, or stands over 1.2 Å above one and clearly further from the slab, so an upright one counts. Any other is called flat, and can be tilted, puckered or even three-dimensional. Either may be a saddle. This method missed our own marks against measurements. In r²SCAN+rVV10, dimers' binding on metals had a median error of 47% (0.09 eV; always guessing the measured median gives 34%), too strong in 6 of 14, with the right sign in 10 of 11 changes over 0.1 eV. Lone atoms' binding, nearly all on metals, had a median error of 26% (0.53 eV; always guessing the measured median gives 15%), too strong in 21 of 26, with the right sign in 48 of 62 changes over 0.1 eV. Whether the flat cluster of six is the lower gave the observed wetting in 50 of 59 pairs, and wrongly said 'wets' in 9 and 'does not wet' in 0, while guessing that metals alone are wetted gets 50. No nitride, silica or passivated face was among these. The search can miss a form's lowest cluster, and the slab, its mesh or a sheet's cell can be too small. A search of twice the effort from another seed, on 25 random pairs whose surface mostly stays intact, ended over 0.1 eV lower for 8 of 129 structures and as much higher for 1 (by at most 1.2 eV, or 11% of that one's binding against free atoms). It found 6 forms that the first hadn't, and missed 3. With a denser mesh (and a metal one layer thicker) or a wider sheet, the binding per atom of 12 clusters of four against free atoms moved by at most 0.09 eV (2%). Heaped less flat moved by at most 0.11 eV (10% of its mean size), but for one case whose new search missed the lowest heap, by 2.0 eV."], "members": [{"member": "Ag", "r²SCAN+rVV10": 0.7, "RPBE": 0.45, "PBEsol": 0.67}, {"member": "Al", "r²SCAN+rVV10": 0.77, "RPBE": 0.81, "PBEsol": 0.66}, {"member": "Au", "r²SCAN+rVV10": 0.65, "RPBE": 0.32, "PBEsol": 0.67}, {"member": "Co", "r²SCAN+rVV10": 2.07, "RPBE": 2.13}, {"member": "Cu", "r²SCAN+rVV10": 1.25, "RPBE": 0.99, "PBEsol": 1.18}, {"member": "Fe", "r²SCAN+rVV10": 2.24, "RPBE": 2.05}, {"member": "Ir", "r²SCAN+rVV10": 3.25, "RPBE": 2.92, "PBEsol": 3.42}, {"member": "Mg", "r²SCAN+rVV10": 0.24, "RPBE": 0.37, "PBEsol": 0.12}, {"member": "Mo", "r²SCAN+rVV10": 2.98, "RPBE": 2.77, "PBEsol": 3.0}, {"member": "Nb", "note": "Its own record lists doubts.", "r²SCAN+rVV10": 2.77, "RPBE": 2.64, "PBEsol": 2.76}, {"member": "Ni", "r²SCAN+rVV10": 1.97, "RPBE": 1.74}, {"member": "Pd", "note": "Its own record lists doubts.", "r²SCAN+rVV10": 1.16, "RPBE": 0.87, "PBEsol": 1.24}, {"member": "Pt", "note": "Its own record lists doubts.", "r²SCAN+rVV10": 1.71, "RPBE": 1.37, "PBEsol": 1.81}, {"member": "Re", "r²SCAN+rVV10": 4.41, "RPBE": 4.12, "PBEsol": 4.47}, {"member": "Rh", "r²SCAN+rVV10": 2.33, "RPBE": 2.09, "PBEsol": 2.56}, {"member": "Ru", "r²SCAN+rVV10": 3.13, "RPBE": 2.99, "PBEsol": 3.48}, {"member": "Ti", "r²SCAN+rVV10": 1.99, "RPBE": 2.04, "PBEsol": 1.99}, {"member": "W", "r²SCAN+rVV10": 4.42, "RPBE": 4.05, "PBEsol": 4.27}, {"member": "Zn", "r²SCAN+rVV10": 0.54, "RPBE": 0.35, "PBEsol": 0.46}], "agreement": {"margin": 0.04, "RPBE against r²SCAN+rVV10": {"on_each_member's_sign": {"agree": 19, "disagree": 0}, "on_each_pair's_order": {"agree": 161, "disagree": 3, "too_close_to_tell": 7}, "mean_difference": -0.185, "mean_absolute_difference_as_percent_of_the_mean_size": 10.5, "mean_absolute_difference_in_changes_between_members_as_percent_of_their_mean_size": 11.6}, "PBEsol against r²SCAN+rVV10": {"on_each_member's_sign": {"agree": 16, "disagree": 0}, "on_each_pair's_order": {"agree": 114, "disagree": 2, "too_close_to_tell": 4}, "mean_difference": 0.0287, "mean_absolute_difference_as_percent_of_the_mean_size": 5.0, "mean_absolute_difference_in_changes_between_members_as_percent_of_their_mean_size": 9.6}}}, {"quantity": "heaped less flat, for the whole cluster (positive if flat is lower), in eV", "methods_and_checks": ["Slab DFT in our DFT code, on the lowest flat and heaped clusters that a search with learned potentials and DFT found. Each semilocal method relaxed those, and any hybrid's or VASP's values are single points. A positive binding is a gain. One that breaks or much stretches a bond of the slab counts as reacted, and is used only where no other was found, or where most clusters react. A cluster is heaped if an atom sits on top of others, or stands over 1.2 Å above one and clearly further from the slab, so an upright one counts. Any other is called flat, and can be tilted, puckered or even three-dimensional. Either may be a saddle. This method missed our own marks against measurements. In r²SCAN+rVV10, dimers' binding on metals had a median error of 47% (0.09 eV; always guessing the measured median gives 34%), too strong in 6 of 14, with the right sign in 10 of 11 changes over 0.1 eV. Lone atoms' binding, nearly all on metals, had a median error of 26% (0.53 eV; always guessing the measured median gives 15%), too strong in 21 of 26, with the right sign in 48 of 62 changes over 0.1 eV. Whether the flat cluster of six is the lower gave the observed wetting in 50 of 59 pairs, and wrongly said 'wets' in 9 and 'does not wet' in 0, while guessing that metals alone are wetted gets 50. No nitride, silica or passivated face was among these. The search can miss a form's lowest cluster, and the slab, its mesh or a sheet's cell can be too small. A search of twice the effort from another seed, on 25 random pairs whose surface mostly stays intact, ended over 0.1 eV lower for 8 of 129 structures and as much higher for 1 (by at most 1.2 eV, or 11% of that one's binding against free atoms). It found 6 forms that the first hadn't, and missed 3. With a denser mesh (and a metal one layer thicker) or a wider sheet, the binding per atom of 12 clusters of four against free atoms moved by at most 0.09 eV (2%). Heaped less flat moved by at most 0.11 eV (10% of its mean size), but for one case whose new search missed the lowest heap, by 2.0 eV."], "members": [{"member": "Au", "r²SCAN+rVV10": 1.38, "RPBE": 0.72, "PBEsol": 1.26}, {"member": "Ir", "r²SCAN+rVV10": 1.65, "RPBE": 1.13, "PBEsol": 1.69}, {"member": "Mn", "r²SCAN+rVV10": 1.42, "RPBE": 0.91}, {"member": "Pt", "note": "Its own record lists doubts.", "r²SCAN+rVV10": 2.19, "RPBE": 1.54, "PBEsol": 2.08}, {"member": "Re", "r²SCAN+rVV10": 1.1, "RPBE": 0.65, "PBEsol": 1.18}, {"member": "Zn", "r²SCAN+rVV10": 0.71, "RPBE": 0.22, "PBEsol": 0.68}], "agreement": {"margin": 0.05, "all methods": {"on_each_member's_sign": {"agree": 6, "disagree": 0}, "on_each_pair's_order": {"agree": 14, "disagree": 0, "too_close_to_tell": 1}}, "RPBE against r²SCAN+rVV10": {"on_each_member's_sign": {"agree": 6, "disagree": 0}, "on_each_pair's_order": {"agree": 14, "disagree": 0, "too_close_to_tell": 1}, "mean_difference": -0.547, "mean_absolute_difference_as_percent_of_the_mean_size": 38.8, "mean_absolute_difference_in_changes_between_members_as_percent_of_their_mean_size": 16.9}, "PBEsol against r²SCAN+rVV10": {"on_each_member's_sign": {"agree": 5, "disagree": 0}, "on_each_pair's_order": {"agree": 10, "disagree": 0}, "mean_difference": -0.028, "mean_absolute_difference_as_percent_of_the_mean_size": 5.4, "mean_absolute_difference_in_changes_between_members_as_percent_of_their_mean_size": 15.7}}}]}